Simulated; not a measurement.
{"formula": "La3Ga2Sn3", "space_group": "Cmcm", "property": "orbital make-up of the electronic states", "method": {"name": "r²SCAN, with Löwdin's projections of the states", "program": "our DFT code", "known_error": "In our tests on 61 crystals, our DFT code and VASP agreed within 0.05 eV on a centre and 1 point on a share nine times in ten, but another choice of orbitals often changes a share by 10 to 60% of itself, and typically moves a centre by 0.1 eV, or by 0.3 for an early metal's d and 0.7 for a metal's p."}, "notes": ["Our DFT code projects the states on free atoms' orbitals, made orthogonal by Löwdin's method, and our own script averages over energy, so counts and shares are approximate.", "A shell's centre is the mean energy of the middle 80% of its filled states, over all its element's atoms, and its marks are the means around their 10% and 90% points. Its count includes its share of the bonds, so a formally empty shell has one too.", "Energies are from the Fermi level, and states are counted down to −12 eV, or −17 for La 5d, Ga 4s, Ga 4p, Sn 5s and Sn 5p. A shell may have gaps between its marks, so its centre is a mean and needn't be a level. Weight in a distant band can pull a mark far out, and the centre too.", "Densities of states are of both spins, and are converged to about 5%, except beside narrow peaks and in dips. Those at the Fermi level are averaged over about 0.1 eV, so beside a steep edge they take in its tail.", "The rest of the states lies in shells that aren't named, such as most elements' outer s, or in no orbital, as between the atoms. Most metals' empty p shells aren't projected on, so their neighbours' counts and shares take in part of that weight.", "The d shell of La is wide enough to take in part of the neighbours' states, so its weight in the filled states and at the Fermi level can be too high.", "The f shell of La is empty in the free atom, so its count is mixed in from other states, and its weight in the filled states and at the Fermi level depends much on the projection.", "These states are calculated without spin–orbit coupling, which would split Sn 5p."], "values": {"filled_shells": {"La 5d": {"electrons_per_atom": 2.2, "centre_eV": -2.06, "lower_mark_eV": -6.3, "upper_mark_eV": -0.4}, "La 4f": {"electrons_per_atom": 0.1, "centre_eV": -1.36, "lower_mark_eV": -4.4, "upper_mark_eV": -0.2}, "Ga 4s": {"electrons_per_atom": 1.2, "centre_eV": -5.8, "lower_mark_eV": -8.3, "upper_mark_eV": -2.8}, "Ga 4p": {"electrons_per_atom": 1.9, "centre_eV": -2.3, "lower_mark_eV": -7.0, "upper_mark_eV": -0.6}, "Sn 5s": {"electrons_per_atom": 1.3, "centre_eV": -7.22, "lower_mark_eV": -9.7, "upper_mark_eV": -4.1}, "Sn 5p": {"electrons_per_atom": 2.6, "centre_eV": -2.39, "lower_mark_eV": -6.3, "upper_mark_eV": -0.8}}, "states_at_the_fermi_level_per_eV_per_atom": 0.32, "mean_states_per_eV_per_atom_in_ranges_from_the_fermi_level": {"−1.5 to 0 eV": 0.58, "−0.3 to 0 eV": 0.42, "0 to 0.3 eV": 0.27, "0 to 1.5 eV": 0.63}, "shares_at_the_fermi_level_percent": {"La 5d": 51, "Sn 5p": 20, "Ga 4p": 16, "La 4f": 8, "Ga 4s": 1, "Sn 5s": 1, "the rest": 3}, "states_at_the_fermi_level_per_eV_per_atom_of_its_element": {"La 5d": 0.44, "La 4f": 0.066, "Ga 4s": 0.019, "Ga 4p": 0.21, "Sn 5s": 0.009, "Sn 5p": 0.17}}, "structure": {"cell": {"a": 10.301, "b": 8.311, "c": 10.269}, "sites": [["La", "4c", 0, 0.1409, 0.25], ["La", "8e", 0.2964, 0, 0], ["Ga", "8f", 0, 0.192, 0.5492], ["Sn", "4c", 0, 0.5332, 0.25], ["Sn", "8g", 0.1966, 0.79, 0.25]], "relaxed_in": "r²SCAN", "starting_structure": "a guess, made by putting other elements into another crystal's structure, and relaxing or resizing it with learned potentials"}, "ground_state": {"method": "r²SCAN", "program": "our DFT code", "energy_above_hull_meV_per_atom": 14, "magnetic_order": "none"}, "notes_on_the_results": {"notes": ["Within 1.5 eV of the Fermi level the density of states, per eV and atom and averaged over about 0.1 eV, is highest (1.06) at the upper end of that range. Within 1.5 eV of the Fermi level it is lowest (0.25) at +0.20 eV."]}, "run_times": {"this_property": ["Our DFT code, r²SCAN single point with density of states (16 atoms, 144 k-points, 700-point k-mesh for the density of states): 73 s on 16 vCPUs (AMD EPYC)."]}}